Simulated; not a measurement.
{"reaction": "Ta((CH3)3CN)(N(CH3)2)3 + N2H4 → Ta((CH3)3CNH)(N(CH3)2)3(NH2NH)", "what": "Addition in the gas: the H–NH2NH bond of N2H4 adds across Ta=(CH3)3CN, with NH2NH going to Ta.", "abbreviations": {"(CH3)3CN": "tert-butylimido, bound by N"}, "about": "One reaction of two uncharged molecules in the gas. The first is a precursor for atomic layer or chemical vapour deposition, a fragment of one or the product of its earlier exchanges, and the other a co-reactant, etchant, by-product or radical that it may meet. Such reactions run where doses overlap, and are only analogues of those on a surface. The reaction was listed by rule, so the same pair may react faster in another way, and its molecules may never have been made. Each is taken as a monomer, though some, such as BH3 and many of Al's, dimerise. Formulas show which atoms are joined, and no multiple bonds.", "method": {"program": "PySCF 2.15.1, in Gaussian basis sets with density fitting. Elements beyond Kr have scalar-relativistic core potentials, and lighter ones no relativity.", "search": "The learned potential OrbMol-v2 searched each molecule's shapes, conformers and spins. It sought the path from random guesses with the bonds half made, and by drawing the free molecules together, and followed each saddle down on both sides. Isomers of one complex are taken to interconvert freely.", "structures": "The lowest few forms of each molecule and the lowest path's saddles were relaxed in ωB97X-D3(BJ), in def2-TZVP with def2-SVP on C and H. So were that path's intermediates, and the reactants' complex and the deepest one where the potential binds them by over 34 kJ/mol, in one whole spin. That functional also gave the harmonic vibrations (by finite differences), the dipoles, the Mayer bond orders and the Hirshfeld charges, whose free atoms are spherical, spin-restricted Hartree–Fock ones.", "energies": "Single points on those structures in def2-TZVPD, with no counterpoise correction. ωB97M-V is the main method, and each molecule has the spin that is lowest in it. Open shells are unrestricted, and so is a singlet saddle, pair's complex or molecule with a partly filled d shell, where ωB97X-D3(BJ) finds that lower. Those states were tested for stability only in that functional, from which the others start. The d⁰ molecules of Cr, Ru and Os were tested too, unless a doubt says otherwise, but are taken as open shells only where all four functionals prefer that by 8 kJ/mol or more, since exact exchange favours it. Other singlet molecules are restricted and untested. r²SCAN has no exact exchange, and usually puts barriers too low. Spin–orbit coupling is left out, but for the levels of free O, OH and halogen atoms, which are from separate first-order PBE0 runs in our DFT code.", "thermal_terms": "Ideal gases at 1 bar, of rigid rotors with unscaled harmonic vibrations, each in one conformer. The entropy of modes under about 100 cm⁻¹ is damped by Grimme's formula. All the methods share these terms.", "rates": "Transition-state theory from the free reactants over each saddle, with Eckart's tunnelling. That is in series with their meeting, as hard spheres 5 Å across, and with the products' parting, by detailed balance with such a meeting (or for a single product, with its falling apart at kT/h). They're forward rates, in the limit of high pressure, with any complex in a steady state. An error of 10 kJ/mol changes one eightfold at 300 °C. The shared entropies' error can be tenfold too, and isn't in the spread."}, "known_errors": ["Against measurements on small molecules, ωB97M-V missed three of our five marks. Its reaction enthalpies are off by 7 kJ/mol on average (8%) in 27 cases with no transition metal, which passed, and by 20 (24%) in 14 with one, which missed. Its 16 rates of abstraction are off threefold on average, which passed. Its 12 other rates are off twentyfold, and their changes between like cases by 106%, which missed. The worst are its only two of transition metals: Ti(NMe2)4 with NH3 is ten million times too slow, for no known reason, and Fe(CO)4 with H2, which changes spin, 20,000 times too fast. Its 20 activation energies are off by 7 kJ/mol (42%), which missed. In that order CCSD(T), which lacks that Ti case, is off by 6%, 16%, elevenfold, eightfold and 21%. Four more cases have no calculated rate. Nearly all the rates are of silanes and germanes, and none is of Mo, W, Ru, Rh or Ir, nor of an exchange between centres, a silylation, an addition to an oxo or a transfer of O.", "In 47 random cases with a rate, most of them small, a separate search from other random starts gave one over ten times higher in 1 (2%), by 300,000 times, and over ten times lower in 2.", "DFT refines only the potential's lowest saddle for a stage, unless that fails. "], "molecules": {"Ta((CH3)3CN)(N(CH3)2)3": {"spin": "singlet", "charges_e": ["Ta +0.67"], "dipole_D": 1.52, "symmetry_number": 3}, "N2H4": {"spin": "singlet", "reacting_bonds": ["H–N 1.02 Å, order 0.99"], "dipole_D": 2.04, "symmetry_number": 2}, "Ta((CH3)3CNH)(N(CH3)2)3(NH2NH)": {"spin": "singlet", "reacting_bonds": ["Ta–N 2.09 Å, order 0.92; summed over that group's 2 donor atoms, 1.35", "H–N 1.01 Å, order 0.93"], "charges_e": ["Ta +0.69"], "dipole_D": 2.02, "symmetry_number": 1}}, "the_parted_bond_in_the_product": "H–N 2.35 Å, order 0.00", "reaction_enthalpy_at_298_K_kJ_mol": {"ωB97M-V": -67.0, "PW6B95-D3(BJ)": -60.1, "PBE0-D3(BJ)": -58.3, "r²SCAN-D4": -68.8, "range": "10.5 kJ/mol, 17% of their mean size", "signs": "agree"}, "of_which_zero_point_kJ_mol": 8.7, "reaction_entropy_at_298_K_J_mol_K": -197.9, "ωB97M-V_reaction_free_energy_at_1_bar_kJ_mol": {"100 °C": 6.4, "200 °C": 25.1, "300 °C": 43.4, "400 °C": 61.3}, "paths": [{"whole_spin": "singlet", "tries": 224, "path": "The lowest found. A lower one may exist.", "stages": [{"saddle_between": "the reactants' complex and the product, by descents on the potential, whose saddle is like this one", "imaginary_mode_cm-1": "1595i", "enthalpy_over_the_free_reactants_at_298_K_kJ_mol": {"ωB97M-V": 49.3, "PW6B95-D3(BJ)": 56.7, "PBE0-D3(BJ)": 44.6, "r²SCAN-D4": 36.2, "range": "20.5 kJ/mol, 44% of their mean size", "signs": "agree"}, "of_which_zero_point_kJ_mol": -6.8, "entropy_at_298_K_J_mol_K": -172.2, "parting": ["H–N 1.35 Å, order 0.40"], "forming": ["Ta–N 2.31 Å, order 0.58; summed over that group's 2 donor atoms, 0.63", "H–N 1.26 Å, order 0.41"], "other_bonds_between_the_two": ["Ta–H 2.14 Å, order 0.14"], "charge_on_the_first_reactants_atoms_e": 0.1, "structure_Å": "Ta 0.00 0.00 0.00; C -1.04 2.42 -3.37; H -2.02 1.92 -3.28; H -1.19 3.43 -3.79; H -0.42 1.84 -4.07; C -0.36 2.48 -1.99; C -1.24 3.28 -1.02; H -0.76 3.34 -0.03; H -2.21 2.79 -0.89; H -1.41 4.31 -1.38; C 1.02 3.16 -2.12; H 1.66 2.58 -2.80; H 0.93 4.18 -2.51; H 1.51 3.20 -1.14; N -0.18 1.13 -1.50; C 2.92 -0.71 -0.65; H 2.60 -0.27 -1.61; H 3.22 -1.76 -0.85; H 3.83 -0.17 -0.32; N 1.87 -0.63 0.34; C 2.30 -1.11 1.64; H 2.56 -2.19 1.61; H 3.19 -0.56 2.00; H 1.50 -0.97 2.39; C -1.61 -1.87 1.64; H -2.18 -1.53 2.52; H -0.57 -2.02 1.96; H -2.00 -2.86 1.34; N -1.68 -0.92 0.55; C -3.03 -0.69 0.07; H -3.51 -1.63 -0.26; H -3.02 0.01 -0.78; H -3.67 -0.25 0.87; C -1.14 1.62 2.41; H -0.89 1.50 3.49; H -1.44 2.67 2.26; H -2.01 0.98 2.19; N -0.01 1.26 1.57; C 1.14 2.09 1.89; H 1.44 1.97 2.95; H 0.93 3.16 1.72; H 2.00 1.81 1.26; N -1.04 -1.97 -2.43; H -1.58 -1.33 -3.00; H -1.64 -2.21 -1.64; N 0.10 -1.27 -1.93; H 0.92 -1.82 -2.17; H 0.04 0.07 -2.14"}], "lowest_complexes_found": [{"what": "the reactants' complex", "enthalpy_over_the_free_reactants_at_298_K_kJ_mol": {"ωB97M-V": -41.8, "PW6B95-D3(BJ)": -36.1, "PBE0-D3(BJ)": -39.6, "r²SCAN-D4": -42.2, "range": "6.1 kJ/mol, 15% of their mean size", "signs": "agree"}, "entropy_at_298_K_J_mol_K": -162.7, "parting": ["H–N 1.01 Å, order 0.95"], "forming": ["Ta–N 2.43 Å, order 0.32; summed over that group's 2 donor atoms, 0.34", "H–N 2.84 Å, order 0.00"], "charge_on_the_first_reactants_atoms_e": -0.19}]}], "rates": {"°C": [100, 200, 300, 400], "log10_rate_constant_cm3_per_molecule_and_s": {"ωB97M-V": [-21.5, -20.2, -19.2, -18.5], "PW6B95-D3(BJ)": [-22.5, -21.0, -19.9, -19.1], "PBE0-D3(BJ)": [-20.8, -19.7, -18.8, -18.1], "r²SCAN-D4": [-19.7, -18.7, -18.0, -17.5], "range": [2.8, 2.3, 1.9, 1.6]}, "ωB97M-V_log10_chance_per_collision": [-12.1, -10.8, -9.9, -9.2], "ωB97M-V_limited_at_300_°C_by": "a saddle", "ωB97M-V_tunnelling_factor_at_the_highest_saddle": [7.0, 3.1, 2.1, 1.7]}, "doubts": ["A single product has to lose its energy in collisions, so at a reactor's low pressure the rate can be far lower, or the product may fall apart in another way."], "run_times": ["search over shapes, conformers and spins, with the learned potential OrbMol-v2, 2 runs (42 to 48 atoms): 234 to 662 s each on 16 vCPUs (AMD EPYC).", "ωB97X-D3(BJ) relaxations and vibrations, and single points in four functionals, in PySCF, 2 runs (42 to 48 atoms): 6,239 to 10,984 s each on 32 vCPUs (AMD EPYC, Intel Xeon).", "search over shapes, conformers and spins, with the learned potential OrbMol-v2 (6 atoms): 16 s on 4 vCPUs (AMD EPYC).", "ωB97X-D3(BJ) relaxations and vibrations, and single points in four functionals, in PySCF (6 atoms): 35 s on 4 vCPUs (AMD EPYC).", "search for a reaction's path, with the learned potential OrbMol-v2 (48 atoms): 3,573 s on 16 vCPUs (AMD EPYC).", "ωB97X-D3(BJ) saddle search and vibrations, and single points in four functionals, in PySCF (48 atoms): 11,716 s on 32 vCPUs (AMD EPYC).", "ωB97X-D3(BJ) relaxation of a complex, its vibrations, and single points in four functionals, in PySCF (48 atoms): 13,786 s on 32 vCPUs (AMD EPYC).", "search for a reaction's path, with the learned potential OrbMol-v2 (48 atoms): 2,821 s on 32 vCPUs (AMD EPYC)."]}